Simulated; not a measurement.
{"formula": "YRuPtSi2", "space_group": "I-4m2", "property": "Bader charges", "method": {"name": "r²SCAN, with Bader's analysis of the density", "program": "our DFT code", "known_error": "In our tests on over 100 crystals, our DFT code's and VASP's mean charges of an element differed by 0.01 e in the median, and by about 0.3 e at most, in perchlorates, where our DFT code's match a calculation with all the electrons."}, "notes": ["A Bader charge is not an oxidation state: in a salt it's usually smaller, and in an alloy it also counts how the atoms share the space.", "Our own script averages the atoms' charges, and gives any maximum of the density on a bond between two like atoms of a non-metal or metalloid to those atoms.", "Electrons between the atoms, as in an electride, count as an atom's unless the density has a maximum there.", "The values leave out spin–orbit coupling."], "values": {"mean_charges_e": {"Y": 1.77, "Ru": -0.87, "Pt": -1.67, "Si": 0.38}, "mean_basin_volumes_Å3": {"Y": 14.6, "Ru": 18.7, "Pt": 22.1, "Si": 13.6}}, "structure": {"cell": {"a": 4.066, "c": 9.998}, "sites": [["Y", "2a", 0, 0, 0], ["Ru", "2c", 0, 0.5, 0.25], ["Pt", "2d", 0, 0.5, 0.75], ["Si", "4e", 0, 0, 0.3787]], "relaxed_in": "r²SCAN", "starting_structure": "a guess, made by putting other elements into another crystal's structure, and relaxing or resizing it with learned potentials"}, "ground_state": {"method": "r²SCAN", "program": "our DFT code", "energy_above_hull_meV_per_atom": 1, "magnetic_order": "none"}, "run_times": {"this_property": ["Our DFT code, r²SCAN single point with Bader charges (5 atoms, 1,125 k-points): 21 s on 4 vCPUs (AMD EPYC)."]}}